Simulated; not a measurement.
{"film": "amorphous In–Ga oxide (In:Ga = 2:1)", "defect": "an oxygen vacancy", "series": "Oxygen vacancies in amorphous In–Ga oxide (In:Ga = 2:1), from site to site", "method": "Plane-wave PAW DFT in our DFT code, at the one k-point (¼, ¼, ¼) and at the film's own fixed lattice. r²SCAN found the structures, with the middle of a smooth cutoff at 330 eV in the searches and then at 540 eV. HSE06, DD-PBE0 and HISS are single points at those structures, at 510 eV. DD-PBE0 has 1/ε∞ = 0.259 of exact exchange, by the film's calculated ε∞, and HISS is a double range-separated hybrid. An even number of electrons was relaxed without spin, and then tested for a lower magnetic state in r²SCAN, but in the hybrids only at saddles with a narrow gap. \"HSE06, relaxed\" is no single point, but has each structure converged again in HSE06. At each charge DFT relaxed starting structures about the site, and for a full shell that stayed there a learned potential proposed more. The lowest form at the site was taken, which needn't be the lowest in the cell. Where hops were searched, it then settled, step by step, into any lower minimum that it reaches with its electrons kept, either over less than 0.2 eV or, if that minimum is no hop away, by a way no higher than its lowest hop. Values are for the settled form unless they say otherwise. A vacancy lies at that O site of the perfect film which is left over when all O are matched to those by the least movement, so it can move while trapped electrons stay on some of the same metals. An ionised one often settles at another site, and its main level then includes that move. Annealing, which wasn't done, would let an ionised one find lower sites and the glass close up further about it, and so raise its levels. A hop moves an O or H by over 1.5 Å to another site, or changes what an H is bonded to. It keeps any trapped electrons at every minimum and saddle on its way, and in r²SCAN has a barrier back of at least 0.15 eV. Its barrier is r²SCAN's highest saddle over the start, with no zero-point energy or correction for images. Where it has several, those within 0.1 eV of that one were tested too, and some lower ones, as where its prefactor is large. Its rate adds the waiting time over any of them that lengthens the wait by a quarter or more in some method. An untested one may still be the slowest. A rate is along that one way, and counts no time in any minimum but the start. A hop's end may fall further. A single hop may be undone, so these aren't the activation energies of diffusion. Climbing-image nudged elastic bands (NEBs) ran towards the likeliest neighbouring minima. A saddle was sought at each hump, and any that converged was relaxed down both sides, until saddles, or NEBs with no hump, joined the two ends, or a few rounds had run. The lowest hops found are given, with each sort of end in turn. Rates are from harmonic transition-state theory with quantum modes and no thermal expansion, times Skodje and Truhlar's tunnelling factor for a parabolic barrier. A prefactor is one saddle's rate divided by exp(−barrier/kT), so it includes the zero-point energy, which the barrier leaves out. Every method's rate has r²SCAN's prefactor, in which any other mode within 15 cm⁻¹ of zero counts as 15. The modes are the whole cell's, at the lower cutoff. Structures and charges are r²SCAN's. In, Ga and Zn count as bonded to O within 2.65, 2.35 and 2.5 Å, and to H within 2.45, 2.2 and 2.25. A bond to O is broken or made if it passes that by 0.15 Å on both sides. Coordinates are in Å from the O, the vacant site, the H or the middle of two H.", "film's_making": "The film is modelled by 8 cubic, periodic and stoichiometric cells of 180 atoms, with no surface and no hydrogen of their own. A learned potential cooled each from a melt, at 10 K/ps from 1,900 to 700 K, at no pressure. r²SCAN relaxed the cells to zero pressure, though a cube keeps a shear stress of about 1 GPa, and aged them: it put a vacancy (neutral, and +2) or a proton at each O, or a hydride beside each metal atom, relaxed, undid that and relaxed again, and kept any form that was over 0.04 eV lower with no O–O or metal–metal bond. A wider search can still find lower ones. A sputtered or ALD film isn't made so, and its structure may differ.", "known_errors": "At 34 sites r²SCAN's search was repeated with twice the effort and another seed. Of their 50 lowest barriers, 37 stayed within 0.05 eV. The rest moved by a median of 24%, and three several-fold, mostly as the defect began in another form. At the full cutoff and with opposite finite differences, 12 hops' r²SCAN prefactors moved by 0.08 of a decade (root mean square; 20%), but the harmonic approximation itself wasn't tested. Converged again in cells eight times as large, in r²SCAN at the lower cutoff, 61 barriers moved by 0.10 eV (root mean square; 12% of their mean), and most where the defect rearranges the film widely. Nine more had saddles whose filled level lay over r²SCAN's conduction edge or within 0.3 eV of it, and at least four of those ionised. Even with their electrons kept at the defect, the nine fell by 25% on average (17% in HSE06 at those structures), and two by over 75%. At the same structures, 31 r²SCAN barriers differed in VASP by 0.05 eV (root mean square; 6%). Against the RPA at the same structures, 36 barriers of defects with H were on average 12% lower in r²SCAN, and 7 to 8% in HSE06 and DD-PBE0, while HISS's scattered by 12%. For 24 of bare vacancies, the root mean square difference was 5% in HSE06 and DD-PBE0, 10% in r²SCAN and 14% in HISS. ", "lab_check": "We found no measured barrier or rate that is known to be this defect's, so these values are unchecked. Models of films' anneals and transistors' drift that were built on like calculations have missed their tests against measurements.", "cell": {"atoms": "In48 Ga24 O108", "side_Å": 13.19, "film's_density_g/cm³": 6.44}, "site": "cell 4, site 85 (In2Ga2), an O that was chosen at random, apart from its cell's others", "charges": [{"charge": "+2", "start": {"vacant_O_site_in_the_perfect_film": {"its_metals_(and_how_many_O_each_has)": "Ga at 1.92 Å (5 O), Ga at 1.93 Å (5 O), In at 2.12 Å (6 O), In at 2.17 Å (6 O)", "Bader_charge_e": -1.32, "electron's_potential_energy_over_the_mean_at_O_eV": -0.49}}, "search": "12 relaxations at neighbouring places, 20 NEBs and 25 saddles", "hops": [{"hop": "the vacancy moves", "saddles_on_the_way": 1, "film's_change": {"furthest_move": "O by 1.93 Å", "move_over_0.5_Å": "2 O and 1 Ga", "bonds_broken": "2 In–O and 1 Ga–O", "bonds_made": "2 In–O and 1 Ga–O"}, "saddle": {"its_unstable_mode_moves_most": "O", "moving_O's_metals": "Ga at 1.78 Å (4 O), In at 2.00 Å (5 O)", "atoms_within_3.5_Å_of_the_moving_O_xyz": "O 0.00 0.00 0.00; Ga -0.02 -1.74 0.36; In -0.53 1.29 1.44; O 1.05 2.55 0.16; Ga 2.45 1.35 -0.21; O 2.23 0.25 -1.70; O -0.03 -2.73 -1.19; Ga 0.82 0.72 -2.77; O -1.48 -2.34 1.31; O -1.90 0.14 2.49; In -2.98 0.87 -0.78; O -0.61 -0.35 -3.16; O 1.46 -2.73 1.04; O -2.11 2.40 0.66; O 3.26 -0.05 0.87", "imaginary_wavenumber_cm⁻¹": 104}, "end": {"metals_about_the_emptied_site": "In2Ga"}, "end_over_the_start_eV": {"r²SCAN": -0.36, "HSE06": -0.45, "DD-PBE0": -0.47, "HISS": -0.61, "HSE06, relaxed": -0.45}, "barrier_eV": {"r²SCAN": 0.23, "HSE06": 0.11, "DD-PBE0": 0.1, "HISS": -0.01, "HSE06, relaxed": 0.14}, "barrier's_range_across_methods": {"eV": 0.23, "percent_of_their_mean": 206}, "zero-point_change_eV": 0.03, "rates": {"100 °C": {"prefactor_THz": 2.3, "log10_of_the_rate_per_second": {"r²SCAN": 9.3, "HSE06": 10.9, "DD-PBE0": 11.0, "HSE06, relaxed": 10.5}, "range_in_decades": 1.7}, "250 °C": {"prefactor_THz": 2.8, "log10_of_the_rate_per_second": {"r²SCAN": 10.3, "HSE06": 11.4, "DD-PBE0": 11.5, "HSE06, relaxed": 11.1}, "range_in_decades": 1.2}, "400 °C": {"prefactor_THz": 3.1, "log10_of_the_rate_per_second": {"r²SCAN": 10.8, "HSE06, relaxed": 11.5}, "range_in_decades": 0.7}}, "notes": ["No rate is given where the highest saddle counted, with its zero-point energy, is under 2kT, or where it would pass kT/h, as the theory then fails."]}, {"hop": "the vacancy moves", "saddles_on_the_way": 1, "film's_change": {"furthest_move": "O by 2.70 Å", "move_over_0.5_Å": "4 O, 1 In and 1 Ga", "bonds_broken": "5 In–O and 1 Ga–O", "bonds_made": "3 In–O and 2 Ga–O"}, "saddle": {"its_unstable_mode_moves_most": "O", "moving_O's_metals": "In at 2.01 Å (5 O), In at 2.17 Å (5 O)", "atoms_within_3.5_Å_of_the_moving_O_xyz": "O 0.00 0.00 0.00; In 1.90 -0.19 -0.63; In -0.09 0.01 2.17; In -1.05 2.06 -1.34; O 0.86 -1.72 -1.91; Ga -0.69 -0.79 -2.55; In -0.11 -2.82 -0.26; O -1.97 -1.53 -1.42; O -2.63 1.10 -0.42; O -1.04 1.90 1.93; O 2.28 1.73 0.66; O -1.97 -0.89 2.05; O 1.96 -0.39 2.64; O 1.53 -2.78 1.11; O -1.26 0.88 -3.04; In 0.76 3.05 1.52", "imaginary_wavenumber_cm⁻¹": 130}, "end": {"metals_about_the_emptied_site": "In3"}, "end_over_the_start_eV": {"r²SCAN": -0.63, "HSE06": -0.57, "DD-PBE0": -0.56, "HISS": -0.47}, "barrier_eV": {"r²SCAN": 0.47, "HSE06": 0.56, "DD-PBE0": 0.56, "HISS": 0.68, "HSE06, relaxed": 0.56}, "barrier's_range_across_methods": {"eV": 0.22, "percent_of_their_mean": 39}, "zero-point_change_eV": -0.05, "rates": {"100 °C": {"prefactor_THz": 33.0, "log10_of_the_rate_per_second": {"r²SCAN": 7.2, "HSE06": 6.0, "DD-PBE0": 5.9, "HISS": 4.3, "HSE06, relaxed": 6.0}, "range_in_decades": 2.9}, "250 °C": {"prefactor_THz": 28.0, "log10_of_the_rate_per_second": {"r²SCAN": 9.0, "HSE06": 8.1, "DD-PBE0": 8.0, "HISS": 6.9, "HSE06, relaxed": 8.1}, "range_in_decades": 2.1}, "400 °C": {"prefactor_THz": 26.0, "log10_of_the_rate_per_second": {"r²SCAN": 9.9, "HSE06": 9.2, "DD-PBE0": 9.2, "HISS": 8.3, "HSE06, relaxed": 9.2}, "range_in_decades": 1.6}}, "notes": ["At the end, relaxing in HSE06 led to another structure, with a move of 0.8 Å, so that has no value."]}, {"hop": "the vacancy moves", "saddles_on_the_way": 1, "film's_change": {"furthest_move": "O by 2.66 Å", "move_over_0.5_Å": "4 O and 1 Ga", "bonds_broken": "5 In–O and 2 Ga–O", "bonds_made": "2 In–O and 1 Ga–O"}, "saddle": {"its_unstable_mode_moves_most": "O", "moving_O's_metals": "Ga at 1.82 Å (5 O), In at 2.05 Å (5 O), Ga at 2.21 Å (5 O), In at 2.64 Å (6 O)", "atoms_within_3.5_Å_of_the_moving_O_xyz": "O 0.00 0.00 0.00; Ga 1.28 -0.09 -1.28; In -2.00 -0.04 0.42; Ga 0.59 2.01 0.72; O -1.10 1.60 1.61; O 2.24 1.33 0.06; In 0.98 -2.14 1.20; O 2.29 -1.34 -0.25; O -2.24 -1.29 -1.32; O 1.41 -0.47 2.54; O 0.81 -1.11 -2.77; O 0.12 3.30 -0.59; O 1.73 1.38 -2.53; Ga -1.50 -2.91 -0.87; In -0.12 0.80 3.37", "imaginary_wavenumber_cm⁻¹": 130}, "end": {"metals_about_the_emptied_site": "In2Ga2"}, "end_over_the_start_eV": {"r²SCAN": -0.39, "HSE06": -0.38, "DD-PBE0": -0.38, "HISS": -0.43}, "barrier_eV": {"r²SCAN": 0.63, "HSE06": 0.66, "DD-PBE0": 0.66, "HISS": 0.71, "HSE06, relaxed": 0.71}, "barrier's_range_across_methods": {"eV": 0.08, "percent_of_their_mean": 13}, "zero-point_change_eV": -0.03, "rates": {"100 °C": {"prefactor_THz": 9.0, "log10_of_the_rate_per_second": {"r²SCAN": 4.5, "HSE06": 4.0, "DD-PBE0": 4.0, "HISS": 3.3, "HSE06, relaxed": 3.4}, "range_in_decades": 1.1}, "250 °C": {"prefactor_THz": 8.2, "log10_of_the_rate_per_second": {"r²SCAN": 6.8, "HSE06": 6.5, "DD-PBE0": 6.5, "HISS": 6.0, "HSE06, relaxed": 6.1}, "range_in_decades": 0.8}, "400 °C": {"prefactor_THz": 7.8, "log10_of_the_rate_per_second": {"r²SCAN": 8.2, "HSE06": 7.9, "DD-PBE0": 7.9, "HISS": 7.5, "HSE06, relaxed": 7.6}, "range_in_decades": 0.6}}, "notes": ["At the end, relaxing in HSE06 led to another structure, with a move of 0.6 Å, so that has no value."]}]}, {"charge": "0", "start": {"vacant_O_site_in_the_perfect_film": {"its_metals_(and_how_many_O_each_has)": "Ga at 1.92 Å (5 O), Ga at 1.93 Å (5 O), In at 2.12 Å (6 O), In at 2.17 Å (6 O)", "Bader_charge_e": -1.32, "electron's_potential_energy_over_the_mean_at_O_eV": -0.49}, "trapped_electrons": {"of_the_highest_filled_level": "In with 3 O has 25% (and gains 0.78 e), Ga with 5 O has 8% (and gains 0.23 e)", "closest_of_those_metals": "In–Ga at 2.88 Å, against 2.99 in the perfect film"}}, "search": "13 relaxations at neighbouring places, 12 NEBs and 12 saddles", "ionising": "It can give electrons to the conduction band. In r²SCAN the lowest such way found has its top 0.14 eV over the start. That is only an upper bound, and has no rate, since the band lies well over its true edge at this k-point.", "hops": "None with a converged saddle and its electrons trapped all the way was found within about 3.5 eV, which doesn't show that there is none."}], "note_on_the_runs": "A run of rough relaxations has up to four, with the time of all and the steps of the longest.", "run_times": ["rough r²SCAN relaxations of a search, in our DFT code, 7 runs (179 atoms): 67 to 505 s each on 8 vCPUs (AMD EPYC).", "rough r²SCAN bands, with their saddles and descents, in our DFT code, 32 runs (179 atoms): 215 to 1,965 s each on 8 vCPUs (AMD EPYC).", "r²SCAN saddle search and single point, in our DFT code, 4 runs (179 atoms): 219 to 320 s each on 8 vCPUs (AMD EPYC).", "single points in HSE06, DD-PBE0, HISS, with the search for lower states, in our DFT code, 5 runs (179 atoms): 37 to 40 s each on one H200.", "HSE06 saddle search and single point, in our DFT code, 3 runs (179 atoms): 28 to 36 s each on one H200.", "r²SCAN relaxation and single point, in our DFT code, 3 runs (179 atoms): 171 to 296 s each on 8 vCPUs (AMD EPYC).", "HSE06 relaxation and single point, in our DFT code, 3 runs (179 atoms): 20 to 27 s each on one H200.", "the whole cell's rough r²SCAN force constants, by finite differences, in our DFT code, 4 runs (179 atoms): 188 to 191 s each on one H200.", "single points in HSE06, DD-PBE0, HISS, with the search for lower states, in our DFT code (179 atoms): 40 s on one H100."]}